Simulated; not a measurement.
{"material": "amorphous Si₆₈Al₂₁Ta₁₁ oxide", "family": "silicate, aluminate and oxynitride glasses", "design": {"Al": 21, "Mg": 0, "Sr": 0, "La": 0, "Y": 0, "Sc": 0, "Ta": 11, "Ti": 0, "nitrogen": 0}, "nominal_atomic_percent": {"Si": 23.05, "Al": 7.12, "Ta": 3.73, "O": 66.1}, "method": "One small cell of this glass, which a learned potential quenched from the melt. r²SCAN in the DFT code relaxed the atoms without spin, in a cell whose volume the potential had set, and HSE06 was run on the result. A gap lies between a cell's highest filled and lowest empty levels at Γ, so tail and defect states count. The formation energy is from the elements' crystals and O₂ and N₂ molecules, with no correction. The quench is many orders of magnitude faster than any real melt's, and the glass has no hydrogen or pores, so a deposited film may be denser or lighter. This composition may crystallise or unmix when it is really melted.", "check_against_measurements": "None of these values has been checked against measurements.", "atoms_in_the_cell": {"Al": 5, "O": 53, "Si": 19, "Ta": 3}, "shows_crystalline_order": false, "formation_energy_ev_per_atom": -2.919, "r2scan_gap_ev": 3.99, "hse06_gap_ev": 5.172, "relaxation": {"converged": true, "steps": 6, "energy_change_ev": -0.168, "largest_force_left_ev_per_angstrom": 0.056}, "structure_from_the_learned_potential": {"cubic_cell_side_angstrom": 10.688, "positions_angstrom": {"Al": [[7.712, 4.786, 8.475], [1.489, 6.038, 8.785], [0.361, 3.665, 8.467], [1.956, 3.791, 6.271], [9.479, 7.21, 7.79]], "O": [[4.59, 8.067, 0.025], [5.707, 3.303, 1.163], [4.5, 7.837, 2.754], [7.163, 7.569, 2.171], [6.543, 4.073, 9.463], [8.367, 5.844, 0.715], [7.868, 6.677, 8.425], [5.802, 3.09, 3.898], [7.582, 1.287, 4.348], [9.371, 0.934, 7.628], [5.053, 0.582, 3.781], [5.081, 0.087, 10.193], [6.416, 8.388, 6.88], [2.774, 1.726, 3.209], [9.5, 2.102, 2.679], [0.433, 1.232, 0.947], [1.21, 3.451, 2.205], [4.278, 2.657, 9.862], [3.81, 4.182, 2.697], [3.974, 0.829, 8.031], [2.938, 9.702, 3.747], [4.232, 7.813, 5.295], [2.823, 6.93, 9.226], [0.741, 10.662, 6.928], [10.318, 8.734, 2.892], [6.04, 9.641, 1.514], [0.176, 10.324, 9.551], [9.404, 4.408, 8.86], [1.094, 4.694, 9.882], [8.995, 6.093, 3.365], [7.491, 4.49, 6.789], [1.986, 7.27, 3.735], [9.462, 8.906, 7.737], [4.491, 5.295, 10.562], [6.358, 8.919, 4.237], [3.442, 3.136, 6.83], [10.077, 1.356, 5.019], [6.648, 6.475, 5.112], [3.141, 0.814, 5.612], [6.563, 5.14, 2.687], [1.997, 3.978, 4.582], [0.308, 6.426, 1.314], [2.578, 0.614, 10.276], [9.469, 6.394, 6.209], [0.502, 2.808, 6.79], [5.339, 6.766, 8.581], [8.759, 3.69, 4.588], [1.346, 4.97, 7.416], [0.753, 2.186, 9.23], [6.736, 8.848, 9.551], [10.57, 6.763, 9.099], [5.582, 1.677, 6.106], [9.874, 3.648, 0.722]], "Si": [[10.559, 1.317, 6.537], [5.432, 3.952, 2.598], [5.878, 7.895, 5.421], [5.611, 9.343, 10.659], [5.993, 8.531, 2.685], [3.442, 0.518, 4.051], [10.634, 2.579, 1.66], [8.949, 2.121, 4.169], [5.26, 3.845, 10.374], [3.97, 1.086, 9.616], [7.765, 6.101, 2.199], [3.38, 8.138, 3.91], [2.485, 3.343, 3.199], [4.28, 6.735, 9.822], [6.033, 1.631, 4.545], [4.044, 1.668, 6.675], [10.241, 10.25, 8.057], [6.592, 7.747, 8.366], [0.995, 0.928, 10.157]], "Ta": [[10.086, 5.351, 10.646], [8.191, 5.358, 5.332], [0.169, 7.12, 3.043]]}}, "structure_relaxed_by_dft": {"cubic_cell_side_angstrom": 10.688, "positions_angstrom": {"Al": [[7.685, 4.776, 8.49], [1.488, 6.027, 8.8], [0.338, 3.648, 8.474], [1.935, 3.794, 6.277], [9.478, 7.197, 7.786]], "O": [[4.578, 8.077, 0.014], [5.696, 3.343, 1.164], [4.507, 7.843, 2.764], [7.152, 7.571, 2.138], [6.489, 4.077, 9.451], [8.368, 5.814, 0.727], [7.855, 6.682, 8.401], [5.829, 3.099, 3.897], [7.611, 1.301, 4.376], [9.354, 0.915, 7.595], [5.083, 0.591, 3.816], [5.076, 0.103, 10.203], [6.397, 8.415, 6.882], [2.822, 1.744, 3.211], [9.505, 2.119, 2.67], [0.445, 1.198, 0.948], [1.228, 3.436, 2.2], [4.231, 2.666, 9.882], [3.815, 4.213, 2.739], [4.006, 0.847, 8.027], [2.956, 9.721, 3.753], [4.236, 7.843, 5.302], [2.819, 6.952, 9.188], [0.742, 10.671, 6.935], [10.373, 8.62, 2.796], [6.028, 9.651, 1.508], [0.146, 10.306, 9.536], [9.377, 4.408, 8.887], [1.088, 4.689, 9.896], [9.006, 6.114, 3.344], [7.489, 4.473, 6.798], [2.009, 7.263, 3.761], [9.498, 8.89, 7.677], [4.439, 5.303, 10.551], [6.37, 8.913, 4.224], [3.426, 3.161, 6.854], [10.122, 1.352, 5.0], [6.639, 6.49, 5.146], [3.171, 0.862, 5.611], [6.568, 5.157, 2.722], [1.962, 3.977, 4.585], [0.339, 6.346, 1.326], [2.558, 0.585, 10.233], [9.46, 6.349, 6.196], [0.484, 2.803, 6.802], [5.341, 6.765, 8.591], [8.806, 3.689, 4.614], [1.312, 4.971, 7.428], [0.718, 2.165, 9.23], [6.72, 8.857, 9.544], [10.568, 6.751, 9.089], [5.598, 1.742, 6.115], [9.904, 3.636, 0.712]], "Si": [[10.557, 1.312, 6.535], [5.43, 3.972, 2.613], [5.879, 7.916, 5.421], [5.598, 9.353, 10.655], [5.992, 8.538, 2.676], [3.472, 0.533, 4.065], [10.665, 2.555, 1.652], [8.983, 2.128, 4.172], [5.215, 3.855, 10.38], [3.955, 1.09, 9.611], [7.764, 6.113, 2.198], [3.382, 8.154, 3.912], [2.495, 3.348, 3.212], [4.261, 6.748, 9.81], [6.056, 1.649, 4.568], [4.062, 1.707, 6.683], [10.235, 10.248, 8.034], [6.578, 7.759, 8.359], [0.975, 0.898, 10.138]], "Ta": [[10.093, 5.324, 10.647], [8.154, 5.333, 5.342], [0.196, 7.022, 3.057]]}}, "run_times": ["a learned potential's quench at 7 K/ps in LAMMPS, 4 melts to a run, 4 runs (399 to 401 atoms): 3,723 to 4,198 s each on 4 vCPUs (AMD EPYC).", "a learned potential's quench of 6 small cells in LAMMPS (77 atoms): 210 s on 4 vCPUs (AMD EPYC).", "r²SCAN relaxation, 6 runs (77 to 82 atoms): 37 to 86 s each on 16 vCPUs (Intel Xeon).", "r²SCAN single point, 6 runs (77 to 82 atoms): 9 to 14 s each on 16 vCPUs (Intel Xeon).", "HSE06 single point, 6 runs (77 to 82 atoms): 19 to 42 s each on 16 vCPUs (AMD EPYC, Intel Xeon)."]}